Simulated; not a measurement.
{"formula": "SrMg3(P2O7)2", "space_group": "P2_1/c", "property": "lattice thermal conductivity", "of": {"temperature_K": 300}, "method": {"name": "the phonons' Boltzmann equation with three-phonon, four-phonon and isotope scattering, and wave-like tunnelling between branches, on forces from r²SCAN", "program": "The DFT code, phono3py 4.13 and FourPhonon 1.3, with our own scripts for the force constants", "known_error": "In our test of r²SCAN near 300 K on 44 crystals that are bonded in three dimensions, it lay typically 13% above single crystals' measured values and 50% above polycrystals', and one in ten was off by a factor of 2."}, "notes": ["The crystal is taken as perfectly ordered, and any mixing of its elements on one kind of site, as in a solid solution, would usually lower the conductivity, and greatly if their masses differ widely.", "The conductivity is a mean over directions, for the perfect lattice as it is at 0 K, whether or not that survives to this temperature.", "The force constants were fitted to the forces in 70 randomly displaced supercells, with Born charges found by perturbation theory with r²SCAN.", "The strongest bonds set the cubic forces' share, which says little of a loosely held atom.", "The carriers' medians are weighted by the heat that each mode carries, and that of the free path needn't be the product of the other two. These medians follow whichever modes still carry the heat, so more scattering can raise them.", "Branches are counted from the lowest at each wavevector.", "The phonons' mesh has 125 wavevectors, and a listed mode's share of the heat is that of all its equivalent wavevectors together. The modes nearest Γ also stand for the longer waves that the mesh misses, so their shares, and those of the lowest frequencies, depend on the mesh.", "Tunnelling between branches is in the conductivity, and is left out of the shares of the heat and of the medians.", "Wavevectors q are in the reciprocal axes of the conventional cell.", "The remaining notes are on the crystal's structure and ground state.", "The gap in r²SCAN is typically 20 to 30% too narrow, by our tests."], "values": {"conductivity_W_per_m_K": 3.5, "conductivity_by_axis_W_per_m_K": {"a": 3.5, "b": 3.1, "c": 3.8}, "principal_conductivities_W_per_m_K": [3.1, 3.5, 3.9], "isotopically_pure_conductivity_W_per_m_K": 3.5, "conductivity_in_100_nm_grains_W_per_m_K": 2.6, "conductivity_by_axis_within_one_100_nm_grain_W_per_m_K": {"a": 2.7, "b": 2.3, "c": 2.8}, "frequency_below_which_heat_is_carried_in_100_nm_grains_cm-1": {"50%": 76, "90%": 227}, "percent_of_heat_by_the_lowest_three_branches_in_100_nm_grains": 62, "lattice_thermal_diffusivity_mm2_per_s": 1.5, "isochoric_heat_capacity_MJ_per_m3_K": 2.33, "heat_carriers": {"median_free_path_nm": 34, "median_speed_km_per_s": 3.7, "median_lifetime_ps": 8.0, "percent_of_heat_capacity_that_carries_half_the_heat": 0.52}, "frequency_below_which_heat_is_carried_cm-1": {"50%": 67, "90%": 201}, "percent_of_heat_by_frequency_cm-1": {"0 to 50": 26, "50 to 100": 48, "100 to 150": 10, "150 to 200": 6, "200 to 250": 5, "250 to 300": 1, "over 300": 4}, "percent_of_heat_by_branch": {"1": 23, "2": 28, "3": 22, "4": 1, "5": 2, "6": 2, "7 to 132": 23}, "modes_that_carry_the_most_heat": [{"branch": 3, "at": "q = (0, 0, 1/5)", "equivalent_wavevectors": 2, "frequency_cm-1": 59, "speed_km_per_s": 7.5, "lifetime_ps": 16, "percent_of_heat": 6.0}, {"branch": 2, "at": "q = (0, 1/5, 0)", "equivalent_wavevectors": 2, "frequency_cm-1": 39, "speed_km_per_s": 4.3, "lifetime_ps": 26, "percent_of_heat": 4.0}, {"branch": 1, "at": "q = (0, 1/5, 1/5)", "equivalent_wavevectors": 4, "frequency_cm-1": 47, "speed_km_per_s": 3.9, "lifetime_ps": 18, "percent_of_heat": 3.6}, {"branch": 2, "at": "q = (1/5, 0, −1/5)", "equivalent_wavevectors": 2, "frequency_cm-1": 42, "speed_km_per_s": 4.2, "lifetime_ps": 25, "percent_of_heat": 3.6}, {"branch": 3, "at": "q = (1/5, 0, −1/5)", "equivalent_wavevectors": 2, "frequency_cm-1": 67, "speed_km_per_s": 6.5, "lifetime_ps": 8.6, "percent_of_heat": 3.0}, {"branch": 3, "at": "q = (1/5, 0, 0)", "equivalent_wavevectors": 2, "frequency_cm-1": 65, "speed_km_per_s": 6.1, "lifetime_ps": 9.1, "percent_of_heat": 2.8}, {"branch": 3, "at": "q = (0, 1/5, 1/5)", "equivalent_wavevectors": 4, "frequency_cm-1": 79, "speed_km_per_s": 5.5, "lifetime_ps": 6.4, "percent_of_heat": 2.5}, {"branch": 3, "at": "q = (0, 1/5, 0)", "equivalent_wavevectors": 2, "frequency_cm-1": 56, "speed_km_per_s": 6.1, "lifetime_ps": 8.1, "percent_of_heat": 2.5}], "heat_capacity_weighted_anharmonic_linewidth_percent_of_frequency": 1.6, "cubic_forces_at_classical_thermal_displacements_percent_of_harmonic": 13, "four_phonon_percent_of_heat_carrying_phonons_scattering": 5, "tunnelling_percent_of_conductivity": 14}, "structure": {"cell": {"a": 7.48, "b": 7.68, "c": 9.501, "beta": 112.17}, "sites": [["Sr", "2a", 0, 0, 0], ["Mg", "2b", 0.5, 0, 0], ["Mg", "4e", 0.3157, 0.124, 0.4719], ["P", "4e", 0.1046, 0.0586, 0.7015], ["P", "4e", 0.3873, 0.7048, 0.194], ["O", "4e", 0.0981, 0.5203, 0.8074], ["O", "4e", 0.1271, 0.1794, 0.5841], ["O", "4e", 0.1799, 0.6302, 0.1771], ["O", "4e", 0.2337, 0.1174, 0.8641], ["O", "4e", 0.3442, 0.6231, 0.6111], ["O", "4e", 0.4712, 0.5771, 0.1129], ["O", "4e", 0.4964, 0.711, 0.3648]], "relaxed_in": "r²SCAN", "starting_structure": "a guess, made by putting other elements into another crystal's structure, and relaxing or resizing it with learned potentials"}, "ground_state": {"method": "r²SCAN", "program": "dft", "energy_above_hull_meV_per_atom": 0, "magnetic_order": "none"}, "notes_on_the_results": {"notes": ["The direction of the lowest principal value lies along b.", "The conductivity would be 5% higher without four-phonon scattering, and unchanged in the relaxation-time approximation.", "Our own correction for the longest sound waves, which phono3py's mesh samples poorly, gives 18% of the conductivity.", "The grains' walls are taken to scatter every phonon. The conductivity in grains includes 0.48 W/(m K) of tunnelling, which was calculated again with the walls' scattering added to the modes' widths. The values by axis within one grain include tunnelling.", "Tunnelling isn't calculated again for the mean values without four-phonon scattering and with one isotope of each element, but is held at 0.47 W/(m K).", "By the fitted force constants, the lowest optical mode at Γ is 88 cm⁻¹, with 73% of its kinetic energy on Sr and 14% on O; and the lowest mode of the waves that double the cell, at q = (0, 0, 1/2), is 71 cm⁻¹, with 37% of its kinetic energy on O, 35% on Sr and 19% on P. A mode can be low because its atoms are heavy, so these shares needn't show which atom is held most loosely.", "A separate calculation of its harmonic spectrum, by frozen waves, found no imaginary mode at its own wavevectors."]}, "run_times": {"this_property": ["Drawing of randomly displaced supercells: 7 s on 4 vCPUs (AMD EPYC).", "r²SCAN single point, 74 runs: from 7 s (132 atoms, 2 k-points) to 62 s (220 atoms, 4 k-points) on 16 vCPUs, summing to 26 min.", "r²SCAN DFPT permittivity and Born charges with their ground state (44 atoms, 3×3×3 k-mesh, further k-points of its own for the field's response): 37 s on 16 vCPUs (Intel Xeon).", "phono3py and FourPhonon, phonon Boltzmann transport with three-phonon scattering and randomly sampled four-phonon processes, after a fit of force constants to given forces (44 atoms, 125 three-phonon q-points): 24 min on 16 vCPUs (AMD EPYC).", "Together these used 13 vCPU-hours."]}}